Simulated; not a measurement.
{"series": "Adsorption of H2S and the thiols, RSH, on amorphous SiO₂ with 4.1 Si–CH₃ per nm²", "what_changes": "the group R", "about": "These values are gathered from the members' own records, and the series may have further members that aren't given here. A pair of members is compared in the methods that have both. The methods disagree on it if two put it in opposite orders, each by more than any stated margin, and it's otherwise too close to tell if one is within that margin. Signs are counted likewise. A percentage is null where the mean size is within the margin. Agreement between methods doesn't show that they're right.", "quantities": [{"quantity": "adsorption energy, in eV", "methods_and_checks": ["Plane-wave PAW DFT, with one adsorbate in a periodic slab's cell. A learned potential proposed the poses, r²SCAN+rVV10 relaxed the best, and the other functionals took its lowest structure, which they relaxed again on metals and left as it was elsewhere, so another form may be lower in them. Each value is for the lowest structure found in which the adsorbate stays whole, counted from the clean slab and the free adsorbate, and is negative for binding. A member that reacted in every start, or in effect in its lowest structure, is missing. Reactions weren't searched for and no barrier was calculated, so a member with no remark on a lower product may be only metastable too. Members can also differ in their cell, as each one's coverage shows, and unlike surfaces in their slab's thickness and in how fully they're ended."], "members": [{"member": "H2S", "note": "0.7 per nm²; no bond to the surface, reaching below the outermost atoms; its class is unchecked against measurements", "r²SCAN+rVV10": -0.36, "rev-vdW-DF2": -0.37, "RPBE-D3": -0.4, "HSE06-D3": -0.44, "ωB97M-V": -0.38}, {"member": "MeSH", "note": "0.7 per nm²; no bond to the surface, reaching below the outermost atoms; its class is unchecked against measurements", "r²SCAN+rVV10": -0.46, "rev-vdW-DF2": -0.43, "RPBE-D3": -0.45, "HSE06-D3": -0.55, "ωB97M-V": -0.52}, {"member": "EtSH", "note": "0.7 per nm²; no bond to the surface, reaching below the outermost atoms; its class is unchecked against measurements", "r²SCAN+rVV10": -0.51, "rev-vdW-DF2": -0.51, "RPBE-D3": -0.55, "HSE06-D3": -0.63, "ωB97M-V": -0.57}, {"member": "BuSH", "note": "0.7 per nm²; no bond to the surface, reaching below the outermost atoms; its class is unchecked against measurements", "r²SCAN+rVV10": -0.58, "rev-vdW-DF2": -0.57, "RPBE-D3": -0.61, "HSE06-D3": -0.72, "ωB97M-V": -0.66}, {"member": "HexSH", "note": "0.7 per nm²; no bond to the surface, reaching below the outermost atoms; its class is unchecked against measurements", "r²SCAN+rVV10": -0.63, "rev-vdW-DF2": -0.57, "RPBE-D3": -0.65, "HSE06-D3": -0.74, "ωB97M-V": -0.74}, {"member": "PhSH", "note": "0.7 per nm²; no bond to the surface, reaching below the outermost atoms; its class is unchecked against measurements", "r²SCAN+rVV10": -0.76, "rev-vdW-DF2": -0.71, "RPBE-D3": -0.77, "HSE06-D3": -0.92, "ωB97M-V": -0.86}], "agreement": {"margin": 0.05, "all methods": {"on_each_member's_sign": {"agree": 6, "disagree": 0}, "on_each_pair's_order": {"agree": 12, "disagree": 0, "too_close_to_tell": 3}}, "rev-vdW-DF2 against r²SCAN+rVV10": {"on_each_member's_sign": {"agree": 6, "disagree": 0}, "on_each_pair's_order": {"agree": 13, "disagree": 0, "too_close_to_tell": 2}, "mean_difference": 0.0233, "mean_absolute_difference_as_percent_of_the_mean_size": 4.8, "mean_absolute_difference_in_changes_between_members_as_percent_of_their_mean_size": 20.2}, "RPBE-D3 against r²SCAN+rVV10": {"on_each_member's_sign": {"agree": 6, "disagree": 0}, "on_each_pair's_order": {"agree": 12, "disagree": 0, "too_close_to_tell": 3}, "mean_difference": -0.0217, "mean_absolute_difference_as_percent_of_the_mean_size": 4.5, "mean_absolute_difference_in_changes_between_members_as_percent_of_their_mean_size": 13.6}, "HSE06-D3 against r²SCAN+rVV10": {"on_each_member's_sign": {"agree": 6, "disagree": 0}, "on_each_pair's_order": {"agree": 13, "disagree": 0, "too_close_to_tell": 2}, "mean_difference": -0.117, "mean_absolute_difference_as_percent_of_the_mean_size": 21.2, "mean_absolute_difference_in_changes_between_members_as_percent_of_their_mean_size": 21.7}, "ωB97M-V against r²SCAN+rVV10": {"on_each_member's_sign": {"agree": 6, "disagree": 0}, "on_each_pair's_order": {"agree": 13, "disagree": 0, "too_close_to_tell": 2}, "mean_difference": -0.0717, "mean_absolute_difference_as_percent_of_the_mean_size": 13.0, "mean_absolute_difference_in_changes_between_members_as_percent_of_their_mean_size": 22.9}}}]}